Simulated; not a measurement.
{"material": "Pnma Sr₂Sn(001) on Fm-3m LiCl(100)", "family": "junctions of semiconductors and insulators", "design": {"substrate": "LiCl", "film": "Sr2Sn", "fit": 1}, "method": "One abrupt interface between two stoichiometric slabs in vacuum, at 0 K, with the film strained to the substrate. Indices are on the axes of each space group's standard setting. Each crystal was relaxed beforehand in r²SCAN+rVV10 in VASP. The learned potential PET-MAD ranked its faces and endings, and with D3 chose the arrangement, and but for magnetic metals and some other magnets set the film's thinning and inner displacements and each slab's far face, which DFT holds as they are. r²SCAN+rVV10 in our DFT code (PAW, 480 eV, dipole correction) relaxed up to 6 Å on each side of the interface, and the same atoms of each slab alone, for up to three pairs of endings. The values are those of the pair with the highest work of separation less the cost of its two cuts, which is the potential's less what the bare slabs gain in DFT. Band edges are those of the unstrained bulk crystals in HSE06, plus any spin–orbit shift from r²SCAN in VASP, lined up by the atoms' potentials in each slab's middle, and followed to the interface along any field there.", "check_against_measurements": {"summary": "The valence offsets were compared with published measurements on 103 pairs, whatever face was measured, and the conduction offsets on 40, many of them derived from measured gaps. They were 0.91 and 0.93 eV off (root mean square). Half of the valence offsets were within 0.38 eV, but 19 missed by over 1 eV, and the worst by 3.9 eV. Sorted afterwards, those with a face that is said to be made neutral by a partly filled plane, or with a warning of a field, did no better than predicting no change, and those with a gap of over 6 eV were about 1.2 eV off. The work and the dipole are unchecked. About a fifth of the library was added after this comparison: most of its magnets, ordered alloys and semimetals, every crystal of over 24 atoms, and those with Pr, Nd or a noble gas.", "properties": {"valence offset": {"bar": "missed, with a mean error in a change of 0.92 eV, against a bar of 0.35 and 1.76 for predicting no change", "least_change_taken_as_resolved": "0.95 eV"}, "conduction offset": {"bar": "missed, with a mean error in a change of 0.70 eV, against a bar of 0.35 and 1.42 for predicting no change", "least_change_taken_as_resolved": "0.95 eV"}}}, "known_limit": "Our DFT code often warns that a k-mesh, which is shifted off Γ, lacks the crystal's symmetry. For 107 bulk crystals with that warning, the HSE06 gaps were within 0.1 eV of VASP's. Its effect on the slabs is untested.", "warnings": ["Nothing tests how far the two crystals would react in time, or whether this interface could be grown. Other faces, endings or oxygen contents can give very different values."], "caution": "Some of these results are doubtful; see the notes after them.", "substrate": {"formula": "LiCl", "space_group": "Fm-3m", "lattice_lengths_A": [5.083, 5.083, 5.083], "face": "(100)", "cells_in_the_ending": 1, "outer_planes_before_relaxing": "LiCl, LiCl at 2.5 Å", "on_the_relaxed_bare_face": "each element's outermost atom lies at a depth of 0.0 Å for Cl and 0.2 Å for Li", "hse06_gap_eV": 7.89, "r2scan_rvv10_gap_without_spin_orbit_coupling_eV": 7.33, "spin_orbit_coupling_included": false, "bare_ionisation_energy_eV": 7.85, "bare_electron_affinity_eV": -0.05}, "film": {"formula": "Sr2Sn", "space_group": "Pnma", "lattice_lengths_A": [8.388, 5.35, 10.078], "face": "(001)", "cells_in_the_ending": 1, "outer_planes_before_relaxing": "Sr, Sn at 0.7 Å, Sr at 1.1 Å, Sr at 2.6 Å", "on_the_relaxed_bare_face": "each element's outermost atom lies at a depth of 0.0 Å for Sr and 0.8 Å for Sn", "note": "The lattice lengths are the unstrained crystal's, and the bare levels the strained film's.", "hse06_gap_eV": 0.53, "r2scan_rvv10_gap_without_spin_orbit_coupling_eV": 0.47, "spin_orbit_coupling_included": true, "bare_ionisation_energy_eV": 2.63, "bare_electron_affinity_eV": 2.11}, "fit": "3 cells of Sr₂Sn(001) on 10 of LiCl(100), with [100] along [01-3], in 129.2 Å² and 250 atoms; the film is strained by +0.1% and −4.2% in the plane and +1.5% along its normal", "values": {"valence_offset_eV": 5.66, "conduction_offset_eV": -1.71, "work_of_separation_J_per_m2": 0.39, "shortest_distance_across_A": 2.76, "interface_dipole_eV": 0.45, "alignment": "straddling (type I), with the lower conduction edge in Sr₂Sn and the higher valence edge in Sr₂Sn"}, "standard_errors": {}, "definitions": {"valence_offset_eV": "The film's valence edge less the substrate's.", "conduction_offset_eV": "The film's conduction edge less the substrate's.", "work_of_separation_J_per_m2": "The energy to part the interface into two relaxed slabs, with the film still strained.", "shortest_distance_across_A": "The shortest distance between an atom of the substrate and one of the film.", "interface_dipole_eV": "How far joining raises the film's levels against the substrate's, from where a common vacuum level puts them."}, "search": ["the learned potential PET-MAD, with D3's dispersion, relaxed 32 placings, and has a work of separation of 0.68 J/m² for this one", "LiCl ends, before relaxing and in one cell of its face, in LiCl, LiCl at 2.5 Å", "Sr₂Sn ends, before relaxing and in one cell of its face, in Sr, Sn at 0.7 Å, Sr at 1.1 Å, Sr at 2.6 Å"], "other_endings": [], "bonding": "shortest distance across 2.76 Å (Sn–Li, the film's atom first); contacts within 1.17 times their covalent radii and 0.7 Å of both atoms' shortest: Sn–Li 3.1 per nm² at 2.76–3.11 Å, Sr–Cl 6.2 per nm² at 2.95–3.41 Å, Sr–Li 3.1 per nm² at 3.38–3.64 Å", "structure": {"cell_A": [[3.594, 7.188, 0.0], [-14.376, 7.188, 0.0], [0.0, 0.0, 60.48]], "symbols": "Li Cl Li Cl Li Cl Li Cl Li Cl Li Cl Li Cl Li Cl Li Cl Li Cl Li Cl Li Cl Li Cl Li Cl Li Cl Li Cl Li Cl Li Cl Li Cl Li Cl Li Cl Li Cl Li Cl Li Cl Li Cl Li Cl Li Cl Li Cl Li Cl Li Cl Li Cl Li Cl Li Cl Li Cl Li Cl Li Cl Li Cl Li Cl Li Cl Li Cl Li Cl Li Cl Li Cl Li Cl Li Cl Li Cl Li Cl Li Cl Li Cl Li Cl Li Cl Li Cl Li Cl Li Cl Li Cl Li Cl Li Cl Li Cl Li Cl Li Cl Li Cl Li Cl Li Cl Li Cl Li Cl Li Cl Li Cl Li Cl Li Cl Li Cl Li Cl Li Cl Li Cl Li Cl Li Cl Li Cl Li Cl Li Cl Li Cl Li Cl Sr Sn Sr Sr Sn Sr Sr Sn Sr Sr Sn Sr Sr Sn Sr Sr Sn Sr Sr Sn Sr Sr Sn Sr Sr Sn Sr Sr Sn Sr Sr Sn Sr Sr Sn Sr Sr Sn Sr Sr Sn Sr Sr Sn Sr Sr Sn Sr Sr Sn Sr Sr Sn Sr Sr Sn Sr Sr Sn Sr Sr Sn Sr Sr Sn Sr Sr Sn Sr Sr Sn Sr Sr Sn Sr Sr Sn Sr Sr Sn Sr Sr Sn Sr Sr Sn Sr Sr Sn Sr", "substrate_atoms": 160, "positions_from_the_learned_potential_A": [[-8.98, 8.99, 8.07], [-10.78, 7.19, 7.89], [-10.77, 7.19, 10.43], [-8.98, 8.98, 10.5], [-8.98, 8.98, 13.02], [-10.78, 7.19, 13.02], [-10.78, 7.19, 15.56], [-8.98, 8.98, 15.56], [-8.98, 8.98, 18.1], [-10.78, 7.19, 18.1], [-10.78, 7.19, 20.64], [-8.98, 8.98, 20.64], [-9.05, 8.93, 23.16], [-10.84, 7.19, 23.29], [-10.42, 7.43, 26.71], [-8.87, 8.94, 25.79], [-8.98, 12.58, 8.07], [-10.78, 10.78, 7.89], [-10.77, 10.79, 10.43], [-8.98, 12.58, 10.5], [-8.98, 12.58, 13.02], [-10.78, 10.78, 13.02], [-10.78, 10.78, 15.56], [-8.98, 12.58, 15.56], [-8.98, 12.58, 18.1], [-10.78, 10.78, 18.1], [-10.78, 10.78, 20.64], [-8.98, 12.58, 20.64], [-8.93, 12.62, 22.99], [-10.8, 10.85, 23.47], [-10.68, 10.61, 25.84], [-8.91, 12.09, 26.85], [-5.39, 5.39, 8.07], [-3.59, 10.78, 7.89], [-7.18, 3.6, 10.43], [-5.39, 5.39, 10.5], [-5.39, 5.39, 13.02], [-3.59, 10.78, 13.02], [-3.59, 10.78, 15.56], [-5.39, 5.39, 15.56], [-5.39, 5.39, 18.1], [-3.59, 10.78, 18.1], [-3.59, 10.78, 20.64], [-5.39, 5.39, 20.64], [-5.41, 5.42, 23.1], [-3.62, 10.71, 23.35], [-7.07, 3.59, 25.73], [-5.29, 5.41, 25.66], [-5.39, 8.99, 8.07], [-7.18, 7.19, 7.89], [-7.18, 7.19, 10.43], [-5.39, 8.98, 10.5], [-5.39, 8.98, 13.02], [-7.19, 7.19, 13.02], [-7.19, 7.19, 15.56], [-5.39, 8.98, 15.56], [-5.39, 8.98, 18.1], [-7.19, 7.19, 18.1], [-7.19, 7.19, 20.64], [-5.39, 8.98, 20.64], [-5.39, 8.99, 22.96], [-7.14, 7.22, 23.29], [-7.18, 7.12, 25.74], [-5.44, 9.41, 26.89], [-8.98, 5.39, 8.07], [-7.18, 10.78, 7.89], [-7.18, 10.79, 10.43], [-8.98, 5.39, 10.5], [-8.98, 5.39, 13.02], [-7.19, 10.78, 13.02], [-7.19, 10.78, 15.56], [-8.98, 5.39, 15.56], [-8.98, 5.39, 18.1], [-7.19, 10.78, 18.1], [-7.19, 10.78, 20.64], [-8.98, 5.39, 20.64], [-9.04, 5.47, 23.1], [-7.17, 10.8, 23.33], [-7.19, 10.74, 25.7], [-8.94, 5.45, 25.88], [-1.79, 5.39, 8.07], [-3.59, 3.59, 7.89], [-3.58, 3.6, 10.43], [-1.8, 5.39, 10.5], [-1.8, 5.39, 13.02], [-3.59, 3.59, 13.02], [-3.59, 3.59, 15.56], [-1.8, 5.39, 15.56], [-1.8, 5.39, 18.1], [-3.59, 3.59, 18.1], [-3.59, 3.59, 20.64], [-1.8, 5.39, 20.64], [-1.67, 5.34, 23.03], [-3.61, 3.58, 23.16], [-3.4, 3.95, 25.4], [-1.6, 5.36, 25.97], [-1.79, 8.99, 8.07], [-3.59, 7.19, 7.89], [-3.58, 7.19, 10.43], [-1.8, 8.98, 10.5], [-1.8, 8.98, 13.02], [-3.59, 7.19, 13.02], [-3.59, 7.19, 15.56], [-1.8, 8.98, 15.56], [-1.8, 8.98, 18.1], [-3.59, 7.19, 18.1], [-3.59, 7.19, 20.64], [-1.8, 8.98, 20.64], [-1.81, 8.99, 22.97], [-3.53, 7.22, 23.3], [-3.38, 6.92, 25.64], [-2.05, 8.79, 26.4], [-12.58, 8.99, 8.07], [-10.78, 14.37, 7.89], [-14.37, 7.19, 10.43], [-12.58, 8.98, 10.5], [-12.58, 8.98, 13.02], [0.0, 0.0, 13.02], [0.0, 0.0, 15.56], [-12.58, 8.98, 15.56], [-12.58, 8.98, 18.1], [0.0, 0.0, 18.1], [0.0, 0.0, 20.64], [-12.58, 8.98, 20.64], [-12.58, 8.97, 23.09], [3.54, 7.15, 23.27], [-0.41, 0.4, 25.48], [-12.8, 8.8, 26.1], [1.8, 5.39, 8.07], [0.0, 3.59, 7.89], [0.01, 3.6, 10.43], [1.8, 5.39, 10.5], [1.8, 5.39, 13.02], [-0.0, 3.59, 13.02], [-0.0, 3.59, 15.56], [1.8, 5.39, 15.56], [1.8, 5.39, 18.1], [-0.0, 3.59, 18.1], [-0.0, 3.59, 20.64], [1.8, 5.39, 20.64], [1.76, 5.3, 22.98], [0.01, 3.57, 23.29], [-0.35, 3.25, 26.83], [2.04, 5.86, 26.73], [-1.79, 1.8, 8.07], [0.0, 7.19, 7.89], [0.01, 7.19, 10.43], [-1.8, 1.79, 10.5], [-1.8, 1.8, 13.02], [-0.0, 7.19, 13.02], [-0.0, 7.19, 15.56], [-1.8, 1.8, 15.56], [-1.8, 1.8, 18.1], [-0.0, 7.19, 18.1], [-0.0, 7.19, 20.64], [-1.8, 1.8, 20.64], [-1.78, 1.88, 22.99], [0.02, 7.17, 23.28], [-0.02, 7.12, 25.62], [-2.22, 1.93, 25.91], [1.88, 8.04, 52.59], [-10.85, 12.53, 51.76], [-12.33, 9.57, 51.74], [0.72, 5.72, 50.06], [-0.76, 2.77, 49.81], [-13.66, 6.92, 48.92], [-11.88, 10.48, 47.63], [1.06, 6.41, 46.83], [-1.03, 2.22, 46.49], [-10.59, 13.05, 44.98], [-12.68, 8.87, 44.64], [0.26, 4.8, 43.84], [-1.54, 1.2, 42.52], [-10.88, 12.47, 41.71], [-12.38, 9.46, 41.37], [0.77, 5.82, 39.87], [-0.73, 2.81, 39.53], [-13.67, 6.88, 38.72], [-11.88, 10.48, 37.4], [1.06, 6.41, 36.6], [-1.03, 2.22, 36.26], [-10.59, 13.05, 34.75], [-12.68, 8.87, 34.41], [0.26, 4.8, 33.61], [-1.56, 1.19, 32.3], [-10.84, 12.49, 31.47], [-12.32, 9.54, 31.2], [0.81, 5.7, 29.5], [-0.73, 2.78, 29.58], [-13.51, 7.16, 28.63], [-2.91, 10.43, 52.59], [-1.27, 7.74, 51.76], [-2.75, 4.78, 51.74], [-4.07, 8.12, 50.06], [-5.55, 5.16, 49.81], [-4.07, 2.12, 48.92], [-2.29, 5.68, 47.63], [-3.73, 8.8, 46.83], [-5.82, 4.62, 46.49], [-1.0, 8.26, 44.98], [-3.1, 4.08, 44.64], [-4.54, 7.19, 43.84], [-6.33, 3.6, 42.52], [-1.3, 7.67, 41.71], [-2.8, 4.67, 41.37], [-4.02, 8.21, 39.87], [-5.52, 5.21, 39.53], [-4.09, 2.09, 38.72], [-2.29, 5.68, 37.4], [-3.73, 8.8, 36.6], [-5.82, 4.62, 36.26], [-1.0, 8.26, 34.75], [-3.1, 4.08, 34.41], [-4.54, 7.19, 33.61], [-6.35, 3.57, 32.29], [-1.27, 7.73, 31.43], [-2.76, 4.82, 31.16], [-4.13, 8.2, 29.38], [-5.56, 5.17, 29.52], [-3.91, 2.4, 28.68], [-7.71, 12.83, 52.59], [-6.06, 10.13, 51.76], [-7.54, 7.18, 51.74], [-8.87, 10.51, 50.06], [-10.34, 7.56, 49.81], [-8.86, 4.52, 48.92], [-7.08, 8.08, 47.63], [-8.52, 11.2, 46.83], [-10.61, 7.01, 46.49], [-5.8, 10.66, 44.98], [-7.89, 6.47, 44.64], [-9.33, 9.59, 43.84], [-11.12, 5.99, 42.52], [-6.09, 10.07, 41.71], [-7.59, 7.06, 41.37], [-8.82, 10.61, 39.87], [-10.32, 7.6, 39.53], [-8.88, 4.49, 38.72], [-7.08, 8.08, 37.4], [-8.52, 11.2, 36.6], [-10.61, 7.01, 36.26], [-5.8, 10.66, 34.75], [-7.89, 6.47, 34.41], [-9.33, 9.59, 33.61], [-11.13, 5.95, 32.31], [-6.09, 10.09, 31.5], [-7.54, 7.16, 31.18], [-8.87, 10.51, 29.45], [-10.35, 7.54, 29.54], [-8.77, 4.74, 28.73]], "relaxed_positions_A": [[-8.98, 8.99, 8.07], [-10.78, 7.19, 7.89], [-10.77, 7.19, 10.43], [-8.98, 8.98, 10.5], [-8.98, 8.98, 13.02], [-10.78, 7.19, 13.02], [-10.78, 7.19, 15.56], [-8.98, 8.98, 15.56], [-8.98, 8.98, 18.1], [-10.78, 7.19, 18.1], [-10.78, 7.19, 20.64], [-8.98, 8.98, 20.64], [-8.98, 8.85, 23.28], [-10.83, 7.16, 23.21], [-10.08, 7.28, 26.81], [-8.87, 8.88, 25.7], [-8.98, 12.58, 8.07], [-10.78, 10.78, 7.89], [-10.77, 10.79, 10.43], [-8.98, 12.58, 10.5], [-8.98, 12.58, 13.02], [-10.78, 10.78, 13.02], [-10.78, 10.78, 15.56], [-8.98, 12.58, 15.56], [-8.98, 12.58, 18.1], [-10.78, 10.78, 18.1], [-10.78, 10.78, 20.64], [-8.98, 12.58, 20.64], [-8.92, 12.59, 23.08], [-10.8, 10.84, 23.41], [-10.69, 10.46, 25.89], [-8.98, 12.0, 26.83], [-5.39, 5.39, 8.07], [-3.59, 10.78, 7.89], [-7.18, 3.6, 10.43], [-5.39, 5.39, 10.5], [-5.39, 5.39, 13.02], [-3.59, 10.78, 13.02], [-3.59, 10.78, 15.56], [-5.39, 5.39, 15.56], [-5.39, 5.39, 18.1], [-3.59, 10.78, 18.1], [-3.59, 10.78, 20.64], [-5.39, 5.39, 20.64], [-5.54, 5.44, 23.12], [-3.63, 10.77, 23.2], [-6.62, 3.9, 26.51], [-5.28, 5.56, 25.49], [-5.39, 8.99, 8.07], [-7.18, 7.19, 7.89], [-7.18, 7.19, 10.43], [-5.39, 8.98, 10.5], [-5.39, 8.98, 13.02], [-7.19, 7.19, 13.02], [-7.19, 7.19, 15.56], [-5.39, 8.98, 15.56], [-5.39, 8.98, 18.1], [-7.19, 7.19, 18.1], [-7.19, 7.19, 20.64], [-5.39, 8.98, 20.64], [-5.4, 8.99, 23.03], [-7.17, 7.23, 23.1], [-6.57, 6.9, 27.17], [-5.33, 9.03, 26.84], [-8.98, 5.39, 8.07], [-7.18, 10.78, 7.89], [-7.18, 10.79, 10.43], [-8.98, 5.39, 10.5], [-8.98, 5.39, 13.02], [-7.19, 10.78, 13.02], [-7.19, 10.78, 15.56], [-8.98, 5.39, 15.56], [-8.98, 5.39, 18.1], [-7.19, 10.78, 18.1], [-7.19, 10.78, 20.64], [-8.98, 5.39, 20.64], [-8.93, 5.46, 23.38], [-7.18, 10.8, 23.29], [-7.16, 10.62, 25.71], [-8.94, 5.24, 25.95], [-1.79, 5.39, 8.07], [-3.59, 3.59, 7.89], [-3.58, 3.6, 10.43], [-1.8, 5.39, 10.5], [-1.8, 5.39, 13.02], [-3.59, 3.59, 13.02], [-3.59, 3.59, 15.56], [-1.8, 5.39, 15.56], [-1.8, 5.39, 18.1], [-3.59, 3.59, 18.1], [-3.59, 3.59, 20.64], [-1.8, 5.39, 20.64], [-1.71, 5.39, 23.22], [-3.62, 3.63, 23.11], [-3.5, 3.94, 25.45], [-1.7, 5.47, 25.76], [-1.79, 8.99, 8.07], [-3.59, 7.19, 7.89], [-3.58, 7.19, 10.43], [-1.8, 8.98, 10.5], [-1.8, 8.98, 13.02], [-3.59, 7.19, 13.02], [-3.59, 7.19, 15.56], [-1.8, 8.98, 15.56], [-1.8, 8.98, 18.1], [-3.59, 7.19, 18.1], [-3.59, 7.19, 20.64], [-1.8, 8.98, 20.64], [-1.86, 9.08, 23.16], [-3.54, 7.29, 23.2], [-3.48, 7.16, 25.63], [-1.81, 9.0, 26.0], [-12.58, 8.99, 8.07], [-10.78, 14.37, 7.89], [-14.37, 7.19, 10.43], [-12.58, 8.98, 10.5], [-12.58, 8.98, 13.02], [0.0, 0.0, 13.02], [0.0, 0.0, 15.56], [-12.58, 8.98, 15.56], [-12.58, 8.98, 18.1], [0.0, 0.0, 18.1], [0.0, 0.0, 20.64], [-12.58, 8.98, 20.64], [-12.57, 8.96, 23.38], [3.55, 7.13, 23.22], [-0.37, 0.34, 25.47], [-12.81, 8.84, 25.94], [1.8, 5.39, 8.07], [0.0, 3.59, 7.89], [0.01, 3.6, 10.43], [1.8, 5.39, 10.5], [1.8, 5.39, 13.02], [0.0, 3.59, 13.02], [0.0, 3.59, 15.56], [1.8, 5.39, 15.56], [1.8, 5.39, 18.1], [0.0, 3.59, 18.1], [0.0, 3.59, 20.64], [1.8, 5.39, 20.64], [1.77, 5.3, 23.06], [0.02, 3.59, 23.17], [-0.33, 3.25, 26.82], [1.93, 5.84, 26.58], [-1.79, 1.8, 8.07], [0.0, 7.19, 7.89], [0.01, 7.19, 10.43], [-1.8, 1.79, 10.5], [-1.8, 1.8, 13.02], [0.0, 7.19, 13.02], [0.0, 7.19, 15.56], [-1.8, 1.8, 15.56], [-1.8, 1.8, 18.1], [0.0, 7.19, 18.1], [0.0, 7.19, 20.64], [-1.8, 1.8, 20.64], [-1.82, 1.92, 23.14], [0.04, 7.19, 23.19], [0.02, 7.14, 25.57], [-2.07, 1.96, 25.68], [1.84, 8.0, 52.59], [-10.89, 12.49, 51.77], [-12.37, 9.54, 51.74], [0.68, 5.69, 50.07], [-0.8, 2.73, 49.82], [-13.7, 6.88, 48.92], [-11.92, 10.44, 47.64], [1.02, 6.37, 46.83], [-1.07, 2.19, 46.49], [-10.63, 13.02, 44.99], [-12.72, 8.83, 44.65], [0.21, 4.76, 43.85], [-1.58, 1.17, 42.52], [-10.93, 12.43, 41.72], [-12.43, 9.42, 41.38], [0.73, 5.78, 39.87], [-0.77, 2.77, 39.53], [-13.71, 6.85, 38.73], [-11.92, 10.44, 37.41], [1.02, 6.37, 36.6], [-1.07, 2.19, 36.26], [-10.63, 13.02, 34.76], [-12.72, 8.83, 34.42], [0.21, 4.76, 33.62], [-1.59, 1.15, 32.31], [-10.89, 12.47, 31.47], [-12.38, 9.49, 31.23], [0.79, 5.67, 29.51], [-0.78, 2.73, 29.52], [-13.48, 7.13, 28.62], [-2.96, 10.4, 52.59], [-1.31, 7.7, 51.77], [-2.79, 4.75, 51.74], [-4.12, 8.08, 50.07], [-5.59, 5.13, 49.82], [-4.11, 2.09, 48.92], [-2.33, 5.65, 47.64], [-3.77, 8.77, 46.83], [-5.86, 4.58, 46.49], [-1.05, 8.23, 44.99], [-3.14, 4.04, 44.65], [-4.58, 7.16, 43.85], [-6.37, 3.56, 42.52], [-1.34, 7.64, 41.72], [-2.84, 4.63, 41.38], [-4.07, 8.18, 39.87], [-5.57, 5.17, 39.53], [-4.13, 2.06, 38.73], [-2.33, 5.65, 37.41], [-3.77, 8.77, 36.6], [-5.86, 4.58, 36.26], [-1.05, 8.23, 34.76], [-3.14, 4.04, 34.42], [-4.58, 7.16, 33.62], [-6.4, 3.52, 32.3], [-1.33, 7.68, 31.4], [-2.84, 4.73, 31.13], [-4.14, 8.15, 29.52], [-5.7, 5.04, 29.26], [-3.92, 2.28, 28.66], [-7.75, 12.79, 52.59], [-6.1, 10.1, 51.77], [-7.58, 7.14, 51.74], [-8.91, 10.48, 50.07], [-10.38, 7.52, 49.82], [-8.91, 4.48, 48.92], [-7.13, 8.04, 47.64], [-8.56, 11.16, 46.83], [-10.65, 6.98, 46.49], [-5.84, 10.62, 44.99], [-7.93, 6.44, 44.65], [-9.37, 9.55, 43.85], [-11.16, 5.96, 42.52], [-6.13, 10.03, 41.72], [-7.63, 7.03, 41.38], [-8.86, 10.57, 39.87], [-10.36, 7.57, 39.53], [-8.92, 4.45, 38.73], [-7.13, 8.04, 37.41], [-8.56, 11.16, 36.6], [-10.65, 6.98, 36.26], [-5.84, 10.62, 34.76], [-7.93, 6.44, 34.42], [-9.37, 9.55, 33.62], [-11.18, 5.92, 32.35], [-6.15, 10.0, 31.52], [-7.58, 7.06, 31.19], [-8.97, 10.49, 29.53], [-10.36, 7.5, 29.54], [-8.97, 4.61, 28.83]], "largest_force_eV_per_A": 0.036}, "notes_on_the_results": {"warnings": ["The joined cell has rearranged, moving an atom of Li in LiCl by 1.6 Å, and another search could end elsewhere.", "The crystals have begun to react or mix, and the values include that. These atoms have lost at least half of their shortest bonds to their own crystal, and are bonded to the other: 1 Cl of LiCl (from Li to Sr)."]}, "run_times": ["structure search with the learned potential PET-MAD and D3 (250 atoms): 309 s on 16 vCPUs (Intel Xeon).", "r²SCAN+rVV10 potentials and edges of a bulk crystal in our DFT code, 2 runs (2 to 12 atoms): 5 to 7 s each on 16 vCPUs (AMD EPYC).", "HSE06 band edges of a bulk crystal in our DFT code, 2 runs (2 to 12 atoms): 4 to 15 s each on 16 vCPUs (AMD EPYC, Intel Xeon).", "r²SCAN+rVV10 relaxation of a slab in our DFT code (250 atoms): 2,438 s on 60 vCPUs (Intel Xeon).", "r²SCAN+rVV10 single point of a slab in our DFT code (250 atoms): 261 s on 60 vCPUs (Intel Xeon).", "r²SCAN+rVV10 relaxation of a slab in our DFT code, 2 runs (90 to 160 atoms): 48 to 185 s each on 16 vCPUs (AMD EPYC).", "r²SCAN+rVV10 single point of a slab in our DFT code, 2 runs (90 to 160 atoms): 73 to 370 s each on 16 vCPUs (AMD EPYC, Intel Xeon).", "r²SCAN+rVV10 relaxation of a slab in our DFT code, with no result as it stopped with an error, 2 runs: 354 to 795 s each on 16 vCPUs (AMD EPYC, Intel Xeon)."]}